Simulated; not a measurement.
{"reaction": "Pt(CH3O)F5 + CH3OH → Pt(CH3O)2F4 + HF", "what": "Protolysis in the gas: the CH3O of CH3OH takes the place of F on Pt, and that leaves with its H.", "about": "One reaction of two uncharged molecules in the gas. The first is a precursor for atomic layer or chemical vapour deposition, a fragment of one or the product of its earlier exchanges, and the other a co-reactant, etchant, by-product or radical that it may meet. Such reactions run where doses overlap, and are only analogues of those on a surface. The reaction was listed by rule, so the same pair may react faster in another way, and its molecules may never have been made. Each is taken as a monomer, though some, such as BH3 and many of Al's, dimerise. Formulas show which atoms are joined, and no multiple bonds.", "method": {"program": "PySCF 2.15.1, in Gaussian basis sets with density fitting. Elements beyond Kr have scalar-relativistic core potentials, and lighter ones no relativity.", "search": "The learned potential OrbMol-v2 searched each molecule's shapes, conformers and spins. It sought the path from random guesses with the bonds half made, and by drawing the free molecules together, and followed each saddle down on both sides. Isomers of one complex are taken to interconvert freely.", "structures": "The lowest few forms of each molecule and the lowest path's saddles were relaxed in ωB97X-D3(BJ), in def2-TZVP with def2-SVP on C and H. So were that path's intermediates, and the reactants' complex and the deepest one where the potential binds them by over 34 kJ/mol, in one whole spin. That functional also gave the harmonic vibrations (by finite differences), the dipoles, the Mayer bond orders and the Hirshfeld charges, whose free atoms are spherical, spin-restricted Hartree–Fock ones.", "energies": "Single points on those structures in def2-TZVPD, with no counterpoise correction. ωB97M-V is the main method, and each molecule has the spin that is lowest in it. Open shells are unrestricted, and so is a singlet saddle, pair's complex or molecule with a partly filled d shell, where ωB97X-D3(BJ) finds that lower. Those states were tested for stability only in that functional, from which the others start. The d⁰ molecules of Cr, Ru and Os were tested too, unless a doubt says otherwise, but are taken as open shells only where all four functionals prefer that by 8 kJ/mol or more, since exact exchange favours it. Other singlet molecules are restricted and untested. r²SCAN has no exact exchange, and usually puts barriers too low. Spin–orbit coupling is left out, but for the levels of free O, OH and halogen atoms, which are from separate first-order PBE0 runs in our DFT code.", "thermal_terms": "Ideal gases at 1 bar, of rigid rotors with unscaled harmonic vibrations, each in one conformer. The entropy of modes under about 100 cm⁻¹ is damped by Grimme's formula. All the methods share these terms.", "rates": "Transition-state theory from the free reactants over each saddle, with Eckart's tunnelling. That is in series with their meeting, as hard spheres 5 Å across, and with the products' parting, by detailed balance with such a meeting (or for a single product, with its falling apart at kT/h). They're forward rates, in the limit of high pressure, with any complex in a steady state. An error of 10 kJ/mol changes one eightfold at 300 °C. The shared entropies' error can be tenfold too, and isn't in the spread."}, "known_errors": ["Against measurements on small molecules, ωB97M-V missed three of our five marks. Its reaction enthalpies are off by 7 kJ/mol on average (8%) in 27 cases with no transition metal, which passed, and by 20 (24%) in 14 with one, which missed. Its 16 rates of abstraction are off threefold on average, which passed. Its 12 other rates are off twentyfold, and their changes between like cases by 106%, which missed. The worst are its only two of transition metals: Ti(NMe2)4 with NH3 is ten million times too slow, for no known reason, and Fe(CO)4 with H2, which changes spin, 20,000 times too fast. Its 20 activation energies are off by 7 kJ/mol (42%), which missed. In that order CCSD(T), which lacks that Ti case, is off by 6%, 16%, elevenfold, eightfold and 21%. Four more cases have no calculated rate. Nearly all the rates are of silanes and germanes, and none is of Mo, W, Ru, Rh or Ir, nor of an exchange between centres, a silylation, an addition to an oxo or a transfer of O.", "In 47 random cases with a rate, most of them small, a separate search from other random starts gave one over ten times higher in 1 (2%), by 300,000 times, and over ten times lower in 2.", "DFT refines only the potential's lowest saddle for a stage, unless that fails. "], "molecules": {"Pt(CH3O)F5": {"spin": "triplet", "other_spins_over_it_kJ_mol": {"singlet, as one determinant that mixes spins (⟨S²⟩ is 1.01 in ωB97M-V), so the pure spin's gap can be twice this": {"ωB97M-V": 2.7, "PW6B95-D3(BJ)": 4.2, "PBE0-D3(BJ)": 4.8, "r²SCAN-D4": 8.6}}, "reacting_bonds": ["Pt–F 1.86 Å, order 0.87"], "charges_e": ["Pt +0.91"], "dipole_D": 7.03, "symmetry_number": 1}, "CH3OH": {"spin": "singlet", "reacting_bonds": ["H–O 0.96 Å, order 0.98"], "dipole_D": 1.78, "symmetry_number": 1}, "Pt(CH3O)2F4": {"spin": "triplet", "other_spins_over_it_kJ_mol": {"singlet, as one determinant that mixes spins (⟨S²⟩ is 1.00 in ωB97M-V), so the pure spin's gap can be twice this": {"ωB97M-V": 0.5, "PW6B95-D3(BJ)": 1.2, "PBE0-D3(BJ)": 1.7, "r²SCAN-D4": 3.7}}, "reacting_bonds": ["Pt–O 1.94 Å, order 0.78"], "charges_e": ["Pt +0.80"], "dipole_D": 5.56, "symmetry_number": 2}, "HF": {"spin": "singlet", "reacting_bonds": ["H–F 0.93 Å, order 0.97"], "dipole_D": 1.9, "symmetry_number": 1}}, "reaction_enthalpy_at_298_K_kJ_mol": {"ωB97M-V": -117.8, "PW6B95-D3(BJ)": -119.2, "PBE0-D3(BJ)": -114.4, "r²SCAN-D4": -106.1, "range": "13.1 kJ/mol, 11% of their mean size", "signs": "agree"}, "of_which_zero_point_kJ_mol": -9.0, "reaction_entropy_at_298_K_J_mol_K": -33.8, "ωB97M-V_reaction_free_energy_at_1_bar_kJ_mol": {"100 °C": -105.3, "200 °C": -102.3, "300 °C": -99.6, "400 °C": -97.0}, "paths": [{"whole_spin": "triplet", "tries": 360, "path": "The lowest found. A lower one may exist.", "stages": [{"no_saddle_in_DFT": "The potential has one between the reactants' complex and an intermediate. DFT converged no saddle from it.", "electronic_energy_of_the_potentials_saddle_over_the_free_reactants_kJ_mol": {"ωB97M-V": -13.4, "PW6B95-D3(BJ)": -0.5, "PBE0-D3(BJ)": 11.6, "r²SCAN-D4": 37.8, "range": "51.2 kJ/mol, 324% of their mean size", "signs": "differ"}}, {"imaginary_mode_cm-1": "154i", "enthalpy_over_the_free_reactants_at_298_K_kJ_mol": {"ωB97M-V": -14.3, "PW6B95-D3(BJ)": -1.1, "PBE0-D3(BJ)": 10.2, "r²SCAN-D4": 31.2, "range": "45.5 kJ/mol, 320% of their mean size", "signs": "differ"}, "of_which_zero_point_kJ_mol": -7.2, "entropy_at_298_K_J_mol_K": -149.1, "parting": ["Pt–F 2.41 Å, order 0.21", "H–O 3.33 Å, order 0.00"], "forming": ["Pt–O 2.80 Å, order 0.11", "H–F 0.97 Å, order 0.83"], "other_bonds_between_the_two": ["F–H 1.56 Å, order 0.13"], "charge_on_the_first_reactants_atoms_e": -0.21, "spin_on_them": 1.0, "structure_Å": "Pt 0.00 0.00 0.00; C 1.17 -0.72 2.48; H 0.96 -1.76 2.16; H 0.24 -0.37 2.96; H 2.05 -0.63 3.14; O 1.39 0.03 1.33; F -1.40 -0.04 -1.33; F -0.11 -1.90 0.23; F 0.12 1.89 -0.26; F -1.25 0.24 1.36; F 0.69 -0.62 -2.23; C 2.75 1.65 -1.60; H 1.99 1.72 -2.41; H 3.77 1.81 -1.98; H 2.45 2.47 -0.90; O 2.60 0.47 -0.92; H -0.27 -0.51 -2.31"}], "lowest_complexes_found": [{"what": "the products' complex", "enthalpy_over_the_free_reactants_at_298_K_kJ_mol": {"ωB97M-V": -157.2, "PW6B95-D3(BJ)": -152.0, "PBE0-D3(BJ)": -150.0, "r²SCAN-D4": -137.6, "range": "19.6 kJ/mol, 13% of their mean size", "signs": "agree"}, "entropy_at_298_K_J_mol_K": -150.4, "parting": ["Pt–F 3.67 Å, order 0.03", "H–O 2.95 Å, order 0.00"], "forming": ["Pt–O 1.97 Å, order 0.68", "H–F 0.96 Å, order 0.87"], "charge_on_the_first_reactants_atoms_e": -0.35, "spin_on_them": 1.12}, {"what": "the reactants' complex", "enthalpy_over_the_free_reactants_at_298_K_kJ_mol": {"ωB97M-V": -119.1, "PW6B95-D3(BJ)": -105.6, "PBE0-D3(BJ)": -104.7, "r²SCAN-D4": -80.9, "range": "38.2 kJ/mol, 37% of their mean size", "signs": "agree"}, "entropy_at_298_K_J_mol_K": -161.0, "parting": ["Pt–F 2.03 Å, order 0.43", "H–O 1.21 Å, order 0.50"], "forming": ["Pt–O 3.65 Å, order 0.00", "H–F 1.14 Å, order 0.50"], "charge_on_the_first_reactants_atoms_e": -0.41, "spin_on_them": 1.01}, {"what": "an intermediate that of the reacting bonds has only the old Pt–F and the new H–F", "enthalpy_over_the_free_reactants_at_298_K_kJ_mol": {"ωB97M-V": -43.1, "PW6B95-D3(BJ)": -31.8, "PBE0-D3(BJ)": -24.0, "r²SCAN-D4": 3.8, "range": "46.9 kJ/mol, 183% of their mean size", "signs": "differ"}, "entropy_at_298_K_J_mol_K": -137.3, "parting": ["Pt–F 2.11 Å, order 0.35", "H–O 6.28 Å, order 0.00"], "forming": ["Pt–O 4.23 Å, order 0.00", "H–F 0.99 Å, order 0.79"], "other_bonds_between_the_two": ["F–H 1.58 Å, order 0.15"], "charge_on_the_first_reactants_atoms_e": -0.25, "spin_on_them": 0.97}]}], "rates": {"°C": [100, 200, 300, 400], "log10_rate_constant_cm3_per_molecule_and_s": {"ωB97M-V": [-12.3, -12.6, -12.8, -12.9], "PW6B95-D3(BJ)": [-14.1, -14.1, -14.0, -13.9], "PBE0-D3(BJ)": [-15.7, -15.3, -15.0, -14.8], "r²SCAN-D4": [-18.7, -17.6, -16.9, -16.4], "range": [6.4, 5.0, 4.1, 3.5]}, "ωB97M-V_log10_chance_per_collision": [-2.9, -3.3, -3.5, -3.6], "ωB97M-V_limited_at_300_°C_by": "a saddle", "ωB97M-V_tunnelling_factor_at_the_highest_saddle": [1.0, 1.0, 1.0, 1.0]}, "doubts": ["An open 5d shell has strong spin–orbit coupling, which is left out, and can move these energies by tens of kJ/mol.", "Some of these results are doubtful; see the notes after them."], "notes_on_the_results": {"doubts": ["In ωB97X-D3(BJ) Pt(CH3O)F5 has a singlet form at least 290 kJ/mol lower, in which one C–H bond has parted and a new H–F bond has formed, so it may not last.", "A stage of the triplet path has no saddle in DFT, and its rate takes that stage to be no bottleneck.", "Its highest saddle lies below the free reactants in electronic energy, where transition-state theory overstates the rate. No barrier was sought on the way into the complex before it."]}, "run_times": ["search over shapes, conformers and spins, with the learned potential OrbMol-v2, 4 runs (2 to 15 atoms): 12 to 102 s each on 4 vCPUs (AMD EPYC, Intel Xeon).", "ωB97X-D3(BJ) relaxations and vibrations, and single points in four functionals, in PySCF, 2 runs (11 to 15 atoms): 3,696 to 5,764 s each on 8 vCPUs (AMD EPYC).", "ωB97X-D3(BJ) relaxations and vibrations, and single points in four functionals, in PySCF, 2 runs (2 to 6 atoms): 10 to 31 s each on 4 vCPUs (AMD EPYC).", "search for a reaction's path, with the learned potential OrbMol-v2, 2 runs (17 atoms): 886 to 1,287 s each on 16 vCPUs (AMD EPYC).", "ωB97X-D3(BJ) saddle search and vibrations, and single points in four functionals, in PySCF, 2 runs (17 atoms): 3,104 to 4,127 s each on 16 vCPUs (AMD EPYC).", "ωB97X-D3(BJ) relaxation of a complex, its vibrations, and single points in four functionals, in PySCF, 3 runs (17 atoms): 2,251 to 5,370 s each on 16 vCPUs (AMD EPYC, Intel Xeon).", "search for forms with the ligands in other places, with the learned potential OrbMol-v2 (15 atoms): 25 s on 4 vCPUs (Intel Xeon)."]}